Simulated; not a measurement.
{"material": "Fm-3m Yb(110) on I-42d ZnGeP₂(110)", "family": "metals on semiconductors and insulators", "design": {"substrate": "ZnGeP2", "film": "Yb", "fit": 1}, "method": "One abrupt interface between two stoichiometric slabs in vacuum, at 0 K, with the film strained to the substrate. Indices are on the axes of each space group's standard setting. Each crystal was relaxed beforehand in r²SCAN+rVV10 in VASP. The learned potential PET-MAD ranked its faces and endings, and with D3 chose the arrangement, and but for magnetic metals and some other magnets set the film's thinning and inner displacements and each slab's far face, which DFT holds as they are. r²SCAN+rVV10 in our DFT code (PAW, 480 eV, dipole correction) relaxed up to 6 Å on each side of the interface, and the same atoms of each slab alone, for up to three pairs of endings. The values are those of the pair with the highest work of separation less the cost of its two cuts, which is the potential's less what the bare slabs gain in DFT. Band edges are those of the unstrained bulk crystals in HSE06, plus any spin–orbit shift from r²SCAN in VASP, lined up by the atoms' potentials in each slab's middle, and followed to the interface along any field there.", "check_against_measurements": {"summary": "The barriers were compared with published measurements on 249 pairs, whatever face was measured and with a pair's two barriers related by its measured gap, and were 0.45 eV off for electrons and 0.53 for holes (root mean square), with the largest misses on wide gaps. Their differences between two substrates under one metal beat predicting none, though for electrons only narrowly without the gaps of over 5 eV, but those between two metals on one substrate didn't: they were 0.44 eV off against 0.38, though 70% of those measured at 0.2 eV or more had the right sign. The works were compared with those of 62 pairs, mostly from liquid drops on ceramics or glass and then raised by 28% (the median by which the solid metals' calculated surface energies exceed their liquids' measured surface tensions), and were 0.76 J/m² too high on average, most of all on nitrides, SiC and diamond, and their differences were worse than predicting none (1.04 against 0.54 J/m²). The dipole is unchecked. Where two metals' barriers were calculated to differ by 0.65 eV or more, the measured difference was typically a third of that, so a ranking of metals is the calculation's, and may not hold in real contacts. The 25 electron barriers that were calculated at 0.6 eV or less, with 1.5 eV or more for holes, were 0.5 eV too low on average. About a fifth of the library was added after this comparison: most of its magnets, ordered alloys and semimetals, every crystal of over 24 atoms, and those with Pr, Nd or a noble gas. Eleven electron barriers with those metals, seven of them Cr's, were then 0.77 eV off, or 0.43 without Cr on BN, which was 2.2 eV too low. Three more were stopped unfinished.", "properties": {"electron barrier": {"bar": "missed, with an error in a change of substrate of 0.63 eV, against a bar of 0.40 and 1.31 for predicting no change", "least_change_taken_as_resolved": "0.65 eV"}, "hole barrier": {"bar": "missed, with an error in a change of substrate of 0.80 eV, against a bar of 0.40 and 1.71 for predicting no change", "least_change_taken_as_resolved": "0.8 eV"}}, "failed": {"a barrier's change between two metals on one substrate": "an error of 0.44 eV, against a bar of 0.40 and 0.38 for predicting no change", "work of separation": "an error in a change of 1.04 J/m², against a bar of 0.45 and 0.54 for predicting no change"}}, "warnings": ["Nothing tests how far the two crystals would react in time, or whether this interface could be grown. Other faces, endings or oxygen contents can give very different values."], "caution": "Some of these results are doubtful; see the notes after them.", "substrate": {"formula": "ZnGeP2", "space_group": "I-42d", "lattice_lengths_A": [5.432, 5.432, 10.681], "face": "(110)", "cells_in_the_ending": 1, "outer_planes_before_relaxing": "ZnGeP₂, ZnGeP₂ at 1.9 Å", "on_the_relaxed_bare_face": "each element's outermost atom lies at a depth of 0.0 Å for P, 0.7 Å for Zn and 0.8 Å for Ge", "hse06_gap_eV": 1.87, "r2scan_rvv10_gap_without_spin_orbit_coupling_eV": 1.39, "spin_orbit_coupling_included": true, "bare_ionisation_energy_eV": 5.69, "bare_electron_affinity_eV": 3.83}, "film": {"formula": "Yb", "space_group": "Fm-3m", "lattice_lengths_A": [5.35, 5.35, 5.35], "face": "(110)", "cells_in_the_ending": 1, "outer_planes_before_relaxing": "Yb, Yb at 1.9 Å", "note": "The lattice lengths are the unstrained crystal's, and the bare levels the strained film's.", "bare_work_function_eV": 2.81}, "fit": "2 cells of Yb(110) on 1 of ZnGeP₂(110), with [1-12] along [1-11], in 41.0 Å² and 62 atoms; the film is strained by +1.6% and −0.2% in the plane and +0.1% along its normal", "values": {"electron_barrier_eV": 0.76, "hole_barrier_eV": 1.11, "work_of_separation_J_per_m2": 2.56, "shortest_distance_across_A": 2.7, "interface_dipole_eV": -1.77}, "standard_errors": {}, "definitions": {"electron_barrier_eV": "The substrate's conduction edge less the Fermi level.", "hole_barrier_eV": "The Fermi level less the substrate's valence edge.", "work_of_separation_J_per_m2": "The energy to part the interface into two relaxed slabs, with the film still strained.", "shortest_distance_across_A": "The shortest distance between an atom of the substrate and one of the film.", "interface_dipole_eV": "How far joining raises the film's levels against the substrate's, from where a common vacuum level puts them."}, "search": ["the learned potential PET-MAD, with D3's dispersion, relaxed 32 placings, and has a work of separation of 2.30 J/m² for this one", "ZnGeP₂ ends, before relaxing and in one cell of its face, in ZnGeP₂, ZnGeP₂ at 1.9 Å", "the potential has no spin, and was given Ca in place of Yb"], "other_endings": [], "bonding": "shortest distance across 2.70 Å (Yb–P, the film's atom first); contacts within 1.17 times their covalent radii and 0.7 Å of both atoms' shortest: Yb–P 14.6 per nm² at 2.70–3.11 Å, Yb–Zn 9.7 per nm² at 2.83–3.33 Å, Yb–Ge 9.7 per nm² at 2.85–3.29 Å", "structure": {"cell_A": [[6.579, 0.0, 0.0], [-2.093, 6.237, 0.0], [0.0, 0.0, 48.0]], "symbols": "P Zn Ge P P Zn Ge P P Zn Ge P P Zn Ge P P Zn Ge P P Zn Ge P P Zn Ge P P Zn Ge P P Zn Ge P P Zn Ge P P Zn Ge P P Zn Ge P Yb Yb Yb Yb Yb Yb Yb Yb Yb Yb Yb Yb Yb Yb", "substrate_atoms": 48, "positions_from_the_learned_potential_A": [[3.18, 2.4, 6.75], [5.2, 3.27, 7.45], [3.02, 0.32, 7.47], [-1.11, 5.59, 6.99], [2.27, 5.44, 8.98], [2.29, 3.08, 8.89], [6.55, 0.01, 8.98], [0.05, 2.34, 9.04], [-1.04, 5.46, 10.91], [1.18, 6.23, 10.94], [-1.04, 3.13, 10.93], [3.33, 2.36, 10.92], [0.05, 2.35, 12.83], [0.0, 0.0, 12.85], [2.24, 3.12, 12.85], [2.27, 5.44, 12.86], [3.32, 2.33, 14.75], [-1.05, 3.12, 14.77], [3.29, 0.0, 14.77], [-1.0, 5.47, 14.78], [2.29, 5.47, 16.67], [2.24, 3.12, 16.69], [0.0, 0.0, 16.69], [0.03, 2.33, 16.7], [-1.02, 5.44, 18.59], [3.29, 0.0, 18.61], [-1.05, 3.12, 18.61], [3.34, 2.35, 18.62], [0.05, 2.35, 20.51], [0.0, 0.0, 20.53], [2.24, 3.12, 20.53], [2.27, 5.44, 20.55], [3.32, 2.33, 22.43], [5.53, 3.12, 22.45], [3.29, 0.0, 22.45], [-1.0, 5.47, 22.47], [2.29, 5.47, 24.37], [2.24, 3.12, 24.36], [6.57, 0.01, 24.34], [0.03, 2.33, 24.38], [-0.97, 5.43, 26.24], [3.36, 0.02, 26.33], [5.48, 3.09, 26.25], [3.28, 2.35, 26.35], [0.01, 2.36, 28.2], [6.29, 0.09, 27.82], [2.29, 3.04, 28.41], [2.2, 5.38, 28.36], [-0.2, 4.84, 41.25], [3.08, 4.84, 39.28], [4.12, 1.72, 37.36], [3.07, 4.84, 35.34], [4.15, 1.7, 33.46], [3.04, 4.75, 31.28], [4.35, 1.54, 29.77], [4.13, 1.72, 41.25], [0.84, 1.72, 39.28], [-0.21, 4.84, 37.36], [0.83, 1.72, 35.34], [-0.24, 4.85, 33.32], [0.9, 1.76, 31.35], [-0.32, 4.9, 29.4]], "relaxed_positions_A": [[3.18, 2.4, 6.75], [5.2, 3.27, 7.45], [3.02, 0.32, 7.47], [-1.11, 5.59, 6.99], [2.27, 5.44, 8.98], [2.29, 3.08, 8.89], [6.55, 0.01, 8.98], [0.05, 2.34, 9.04], [-1.04, 5.46, 10.91], [1.18, 6.23, 10.94], [-1.04, 3.13, 10.93], [3.33, 2.36, 10.92], [0.05, 2.35, 12.83], [0.0, 0.0, 12.85], [2.24, 3.12, 12.85], [2.27, 5.44, 12.86], [3.32, 2.33, 14.75], [-1.05, 3.12, 14.77], [3.29, 0.0, 14.77], [-1.0, 5.47, 14.78], [2.29, 5.47, 16.67], [2.24, 3.12, 16.69], [0.0, 0.0, 16.69], [0.03, 2.33, 16.7], [-1.02, 5.44, 18.59], [3.29, 0.0, 18.61], [-1.05, 3.12, 18.61], [3.34, 2.35, 18.62], [0.05, 2.35, 20.51], [0.0, 0.0, 20.53], [2.24, 3.12, 20.53], [2.27, 5.44, 20.55], [3.32, 2.33, 22.43], [5.53, 3.12, 22.45], [3.29, 0.0, 22.45], [-1.0, 5.47, 22.47], [2.29, 5.47, 24.36], [2.24, 3.12, 24.37], [6.57, 0.01, 24.38], [0.02, 2.34, 24.38], [-1.04, 5.47, 26.32], [3.29, -0.0, 26.29], [5.49, 3.14, 26.26], [3.3, 2.35, 26.34], [0.06, 2.32, 28.13], [6.58, -0.08, 28.33], [2.32, 3.07, 28.38], [2.23, 5.41, 28.25], [-0.1, 4.77, 40.63], [3.19, 4.77, 38.66], [4.23, 1.66, 36.73], [3.18, 4.78, 34.72], [4.24, 1.66, 33.05], [3.21, 4.75, 30.99], [4.4, 1.53, 29.57], [4.24, 1.65, 40.63], [0.95, 1.66, 38.66], [-0.1, 4.78, 36.73], [0.94, 1.66, 34.72], [-0.11, 4.77, 33.04], [1.0, 1.63, 31.02], [-0.02, 4.69, 29.6]], "largest_force_eV_per_A": 0.026}, "notes_on_the_results": {"known_limit": "Against measurements of liquid metals on crystals with a gap, this method's works of separation did worse than predicting no change. They are those of ideal, clean faces, and can be many times the measured ones, above all on diamond, SiC and nitrides. Our DFT code often warns that a k-mesh, which is shifted off Γ, lacks the crystal's symmetry. For 107 bulk crystals with that warning, the HSE06 gaps were within 0.1 eV of VASP's. Its effect on the slabs is untested. "}, "run_times": ["structure search with the learned potential PET-MAD and D3 (62 atoms): 84 s on 16 vCPUs (Intel Xeon).", "r²SCAN+rVV10 potentials and edges of a bulk crystal in our DFT code (8 atoms): 5 s on 16 vCPUs (AMD EPYC).", "HSE06 band edges of a bulk crystal in our DFT code (8 atoms): 21 s on 16 vCPUs (AMD EPYC).", "r²SCAN+rVV10 relaxation of a slab in our DFT code, 2 runs (14 to 62 atoms): 215 to 1,887 s each on 16 vCPUs (Intel Xeon).", "r²SCAN+rVV10 single point of a slab in our DFT code, 2 runs (14 to 62 atoms): 146 to 1,127 s each on 16 vCPUs (Intel Xeon).", "r²SCAN+rVV10 relaxation of a slab in our DFT code (48 atoms): 53 s on 16 vCPUs (AMD EPYC).", "r²SCAN+rVV10 single point of a slab in our DFT code (48 atoms): 77 s on 16 vCPUs (Intel Xeon)."]}